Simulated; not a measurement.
{"material": "P6₃/mmc Ho(10-10) on I4₁/amd In₂S₃(001)", "family": "metals on semiconductors and insulators", "design": {"substrate": "In2S3", "film": "Ho", "fit": 1}, "method": "One abrupt interface between two stoichiometric slabs in vacuum, at 0 K, with the film strained to the substrate. Indices are on the axes of each space group's standard setting. Each crystal was relaxed beforehand in r²SCAN+rVV10 in VASP. The learned potential PET-MAD ranked its faces and endings, and with D3 chose the arrangement, and but for magnetic metals and some other magnets set the film's thinning and inner displacements and each slab's far face, which DFT holds as they are. r²SCAN+rVV10 in our DFT code (PAW, 480 eV, dipole correction) relaxed up to 6 Å on each side of the interface, and the same atoms of each slab alone, for up to three pairs of endings. The values are those of the pair with the highest work of separation less the cost of its two cuts, which is the potential's less what the bare slabs gain in DFT. Band edges are those of the unstrained bulk crystals in HSE06, plus any spin–orbit shift from r²SCAN in VASP, lined up by the atoms' potentials in each slab's middle, and followed to the interface along any field there.", "check_against_measurements": {"summary": "The barriers were compared with published measurements on 249 pairs, whatever face was measured and with a pair's two barriers related by its measured gap, and were 0.45 eV off for electrons and 0.53 for holes (root mean square), with the largest misses on wide gaps. Their differences between two substrates under one metal beat predicting none, though for electrons only narrowly without the gaps of over 5 eV, but those between two metals on one substrate didn't: they were 0.44 eV off against 0.38, though 70% of those measured at 0.2 eV or more had the right sign. The works were compared with those of 62 pairs, mostly from liquid drops on ceramics or glass and then raised by 28% (the median by which the solid metals' calculated surface energies exceed their liquids' measured surface tensions), and were 0.76 J/m² too high on average, most of all on nitrides, SiC and diamond, and their differences were worse than predicting none (1.04 against 0.54 J/m²). The dipole is unchecked. Where two metals' barriers were calculated to differ by 0.65 eV or more, the measured difference was typically a third of that, so a ranking of metals is the calculation's, and may not hold in real contacts. The 25 electron barriers that were calculated at 0.6 eV or less, with 1.5 eV or more for holes, were 0.5 eV too low on average. About a fifth of the library was added after this comparison: most of its magnets, ordered alloys and semimetals, every crystal of over 24 atoms, and those with Pr, Nd or a noble gas. Eleven electron barriers with those metals, seven of them Cr's, were then 0.77 eV off, or 0.43 without Cr on BN, which was 2.2 eV too low. Three more were stopped unfinished.", "properties": {"electron barrier": {"bar": "missed, with an error in a change of substrate of 0.63 eV, against a bar of 0.40 and 1.31 for predicting no change", "least_change_taken_as_resolved": "0.65 eV"}, "hole barrier": {"bar": "missed, with an error in a change of substrate of 0.80 eV, against a bar of 0.40 and 1.71 for predicting no change", "least_change_taken_as_resolved": "0.8 eV"}}, "failed": {"a barrier's change between two metals on one substrate": "an error of 0.44 eV, against a bar of 0.40 and 0.38 for predicting no change", "work of separation": "an error in a change of 1.04 J/m², against a bar of 0.45 and 0.54 for predicting no change"}}, "known_limit": "Against measurements of liquid metals on crystals with a gap, this method's works of separation did worse than predicting no change. They are those of ideal, clean faces, and can be many times the measured ones, above all on diamond, SiC and nitrides. Where our DFT code holds a lanthanide's 4f shell in the core, it uses pslibrary's PAW files with an added f projector. That projector was set by agreement with VASP, so a repeat in VASP isn't wholly independent. Our DFT code often warns that a k-mesh, which is shifted off Γ, lacks the crystal's symmetry. For 107 bulk crystals with that warning, the HSE06 gaps were within 0.1 eV of VASP's. Its effect on the slabs is untested.", "warnings": ["The 4f electrons of Ho are held in the core, as for a trivalent atom, by pslibrary's PAW files with an added f projector that was set by agreement with VASP.", "Only those faces of In₂S₃ that have small cells were tried, so it may have one of lower energy.", "Nothing tests how far the two crystals would react in time, or whether this interface could be grown. Other faces, endings or oxygen contents can give very different values."], "caution": "Some of these results are doubtful; see the notes after them.", "substrate": {"formula": "In2S3", "space_group": "I4_1/amd", "lattice_lengths_A": [7.643, 7.643, 32.488], "face": "(001)", "cells_in_the_ending": 1, "outer_planes_before_relaxing": "In₂S₄, In at 1.3 Å, In₂S₄ at 2.8 Å", "on_the_relaxed_bare_face": "each element's outermost atom lies at a depth of 0.0 Å for S and 0.6 Å for In", "hse06_gap_eV": 1.93, "r2scan_rvv10_gap_without_spin_orbit_coupling_eV": 1.45, "spin_orbit_coupling_included": true, "bare_ionisation_energy_eV": 6.74, "bare_electron_affinity_eV": 4.81}, "film": {"formula": "Ho", "space_group": "P6_3/mmc", "lattice_lengths_A": [3.595, 3.595, 5.544], "face": "(10-10)", "cells_in_the_ending": 1, "outer_planes_before_relaxing": "Ho, Ho at 1.0 Å", "note": "The lattice lengths are the unstrained crystal's, and the bare levels the strained film's.", "bare_work_function_eV": 3.51}, "fit": "6 cells of Ho(10-10) on 2 of In₂S₃(001), with [0001] along [1-10], in 116.8 Å² and 168 atoms; the film is strained by +0.2% and −2.5% in the plane and +0.8% along its normal", "values": {"electron_barrier_eV": 0.22, "hole_barrier_eV": 1.71, "work_of_separation_J_per_m2": 3.04, "shortest_distance_across_A": 2.57, "interface_dipole_eV": -1.52}, "standard_errors": {}, "definitions": {"electron_barrier_eV": "The substrate's conduction edge less the Fermi level.", "hole_barrier_eV": "The Fermi level less the substrate's valence edge.", "work_of_separation_J_per_m2": "The energy to part the interface into two relaxed slabs, with the film still strained.", "shortest_distance_across_A": "The shortest distance between an atom of the substrate and one of the film.", "interface_dipole_eV": "How far joining raises the film's levels against the substrate's, from where a common vacuum level puts them."}, "search": ["the learned potential PET-MAD, with D3's dispersion, relaxed 32 placings, and has a work of separation of 3.12 J/m² for this one", "In₂S₃ ends, before relaxing and in one cell of its face, in In₂S₄, In at 1.3 Å, In₂S₄ at 2.8 Å", "Ho ends, before relaxing and in one cell of its face, in Ho, Ho at 1.0 Å", "the potential has no spin, and was given Y in place of Ho"], "other_endings": [], "bonding": "shortest distance across 2.57 Å (Ho–S, the film's atom first); contacts within 1.17 times their covalent radii and 0.7 Å of both atoms' shortest: Ho–S 20.5 per nm² at 2.57–2.81 Å, Ho–In 5.1 per nm² at 3.07–3.38 Å", "structure": {"cell_A": [[7.643, 7.643, 0.0], [-7.643, 7.643, 0.0], [0.0, 0.0, 50.4]], "symbols": "S S In In S S In S S In In S S In S S In In S S S S In In S S In S S In In S S In S S In In S S S S In In S S In S S In In S S In S S In In S S S S In In S S In S S In In S S In S S In In S S S S In In S S In S S In In S S In S S In In S S S S In In S S In S S In In S S In S S In In S S Ho Ho Ho Ho Ho Ho Ho Ho Ho Ho Ho Ho Ho Ho Ho Ho Ho Ho Ho Ho Ho Ho Ho Ho Ho Ho Ho Ho Ho Ho Ho Ho Ho Ho Ho Ho Ho Ho Ho Ho Ho Ho Ho Ho Ho Ho Ho Ho", "substrate_atoms": 120, "positions_from_the_learned_potential_A": [[2.12, 3.82, 7.59], [-2.12, 11.46, 7.59], [3.82, 5.73, 8.15], [-3.83, 9.55, 8.15], [-2.07, 7.64, 8.03], [-5.58, 7.64, 8.03], [-0.0, 3.82, 8.92], [3.82, 5.84, 10.68], [-3.82, 9.45, 10.68], [-1.83, 7.64, 10.56], [-5.81, 7.64, 10.56], [0.0, 9.54, 10.57], [-0.0, 13.39, 10.57], [3.82, 3.82, 12.06], [-1.84, 7.64, 13.12], [-5.8, 7.64, 13.12], [0.0, 1.76, 13.26], [-0.0, 5.88, 13.26], [1.74, 3.82, 13.4], [-1.74, 11.46, 13.4], [-0.0, 9.72, 15.88], [-0.0, 13.21, 15.88], [2.06, 3.82, 16.02], [-2.06, 11.46, 16.02], [3.82, 5.66, 16.15], [-3.82, 9.62, 16.15], [0.0, 0.0, 17.22], [1.96, 3.82, 18.67], [-1.96, 11.46, 18.67], [3.82, 5.73, 18.7], [-3.82, 9.55, 18.7], [5.68, 7.64, 18.73], [1.96, 7.64, 18.73], [-0.0, 3.82, 20.18], [3.82, 5.8, 21.25], [-3.82, 9.48, 21.25], [-2.06, 7.64, 21.38], [-5.58, 7.64, 21.38], [0.0, 1.74, 21.52], [0.0, 5.9, 21.52], [5.9, 7.64, 24.0], [1.74, 7.64, 24.0], [-0.0, 9.7, 24.14], [-0.0, 13.23, 24.14], [1.84, 3.82, 24.27], [-1.84, 11.46, 24.27], [-3.82, 7.76, 25.41], [0.02, 1.88, 26.75], [-0.0, 5.64, 26.86], [1.92, 3.76, 26.97], [-1.95, 11.41, 26.74], [3.84, 5.78, 26.79], [-3.73, 9.58, 27.11], [7.12, 7.53, 28.31], [-0.25, 6.07, 31.34], [-2.56, 11.95, 29.69], [4.36, 6.88, 29.04], [2.24, 4.21, 29.96], [-2.87, 8.72, 31.38], [-5.93, 7.95, 29.63], [2.12, 11.47, 7.59], [-2.12, 3.82, 7.59], [-3.82, 5.73, 8.15], [3.82, 9.55, 8.15], [5.58, 7.64, 8.03], [2.06, 7.64, 8.03], [-0.0, 11.46, 8.92], [-3.82, 5.84, 10.68], [3.82, 9.45, 10.68], [5.81, 7.64, 10.56], [1.83, 7.64, 10.56], [0.0, 1.9, 10.57], [-0.0, 5.74, 10.57], [3.82, 11.46, 12.06], [5.8, 7.64, 13.12], [1.84, 7.64, 13.12], [-0.0, 9.41, 13.26], [-0.0, 13.52, 13.26], [1.74, 11.46, 13.4], [-1.74, 3.82, 13.4], [-0.0, 2.08, 15.88], [-0.0, 5.56, 15.88], [2.06, 11.46, 16.02], [-2.06, 3.82, 16.02], [-3.82, 5.66, 16.15], [3.82, 9.62, 16.15], [0.0, 7.64, 17.22], [1.96, 11.46, 18.67], [-1.96, 3.82, 18.67], [-3.82, 5.73, 18.7], [3.82, 9.55, 18.7], [-1.96, 7.64, 18.73], [-5.68, 7.64, 18.73], [-0.0, 11.46, 20.18], [-3.82, 5.8, 21.25], [3.82, 9.48, 21.25], [5.58, 7.64, 21.38], [2.06, 7.64, 21.38], [0.0, 9.38, 21.52], [0.0, 13.54, 21.52], [-1.74, 7.64, 24.0], [-5.9, 7.64, 24.0], [-0.0, 2.06, 24.14], [-0.0, 5.58, 24.14], [1.84, 11.46, 24.27], [-1.84, 3.82, 24.27], [3.81, 7.81, 25.34], [-0.01, 9.61, 26.74], [0.06, 13.09, 26.96], [1.98, 11.4, 26.7], [-1.8, 3.75, 26.76], [-3.8, 5.62, 26.93], [3.81, 9.68, 27.15], [-0.8, 7.72, 28.27], [1.01, 12.47, 31.33], [-1.52, 3.15, 29.62], [-3.04, 6.31, 29.36], [3.93, 9.59, 30.26], [6.17, 7.45, 31.6], [0.82, 9.26, 29.8], [3.56, 9.97, 42.81], [0.37, 9.33, 41.67], [4.82, 8.69, 39.69], [1.64, 8.06, 38.59], [3.57, 9.98, 36.5], [0.4, 9.34, 35.34], [4.85, 8.75, 33.46], [1.83, 7.65, 31.51], [-0.27, 6.15, 42.81], [-3.46, 5.51, 41.67], [1.0, 4.87, 39.69], [-2.18, 4.23, 38.59], [-0.29, 6.14, 36.44], [-3.51, 5.49, 35.18], [1.08, 4.71, 33.23], [-2.18, 4.35, 31.93], [6.1, 7.42, 42.81], [2.91, 6.78, 41.67], [-0.27, 13.79, 39.69], [4.19, 5.51, 38.59], [6.08, 7.4, 36.49], [2.88, 6.77, 35.24], [-0.18, 13.68, 33.4], [4.39, 5.48, 32.05], [2.28, 3.6, 42.81], [-0.91, 2.96, 41.67], [-4.09, 9.97, 39.69], [0.37, 1.69, 38.59], [2.29, 3.62, 36.5], [-0.88, 2.99, 35.31], [-4.16, 9.98, 33.28], [0.24, 1.75, 31.16], [1.01, 12.52, 42.81], [-2.18, 11.88, 41.67], [2.28, 11.24, 39.69], [-0.91, 10.6, 38.59], [1.02, 12.52, 36.48], [-2.19, 11.83, 35.31], [2.26, 11.01, 33.13], [-0.91, 10.59, 31.22], [-2.81, 8.69, 42.81], [-6.0, 8.06, 41.67], [-1.54, 7.42, 39.69], [-4.73, 6.78, 38.59], [-2.83, 8.66, 36.45], [-6.02, 8.1, 35.3], [-1.45, 7.5, 33.27], [-4.84, 6.79, 31.83]], "relaxed_positions_A": [[2.12, 3.82, 7.59], [-2.12, 11.46, 7.59], [3.82, 5.73, 8.15], [-3.83, 9.55, 8.15], [-2.07, 7.64, 8.03], [-5.58, 7.64, 8.03], [-0.0, 3.82, 8.92], [3.82, 5.84, 10.68], [-3.82, 9.45, 10.68], [-1.83, 7.64, 10.56], [-5.81, 7.64, 10.56], [0.0, 9.54, 10.57], [-0.0, 13.39, 10.57], [3.82, 3.82, 12.06], [-1.84, 7.64, 13.12], [-5.8, 7.64, 13.12], [0.0, 1.76, 13.26], [0.0, 5.88, 13.26], [1.74, 3.82, 13.4], [-1.74, 11.46, 13.4], [0.0, 9.72, 15.88], [0.0, 13.21, 15.88], [2.06, 3.82, 16.02], [-2.06, 11.46, 16.02], [3.82, 5.66, 16.15], [-3.82, 9.62, 16.15], [0.0, 0.0, 17.22], [1.96, 3.82, 18.67], [-1.96, 11.46, 18.67], [3.82, 5.73, 18.7], [-3.82, 9.55, 18.7], [5.68, 7.64, 18.73], [1.96, 7.64, 18.73], [0.0, 3.82, 20.18], [3.82, 5.8, 21.25], [-3.82, 9.48, 21.25], [-2.06, 7.64, 21.38], [-5.58, 7.64, 21.38], [0.0, 1.74, 21.52], [0.0, 5.9, 21.52], [5.9, 7.64, 24.0], [1.74, 7.64, 24.0], [0.0, 9.7, 24.14], [0.0, 13.23, 24.14], [1.84, 3.82, 24.27], [-1.84, 11.46, 24.27], [-3.82, 7.76, 25.42], [0.01, 1.87, 26.75], [-0.03, 5.64, 26.87], [1.88, 3.76, 27.02], [-1.96, 11.42, 26.75], [3.82, 5.77, 26.79], [-3.74, 9.58, 27.12], [7.09, 7.54, 28.36], [-0.29, 6.09, 31.31], [-2.54, 11.97, 29.71], [4.32, 6.88, 29.04], [2.27, 4.25, 30.03], [-2.84, 8.69, 31.36], [-5.93, 7.96, 29.63], [2.12, 11.47, 7.59], [-2.12, 3.82, 7.59], [-3.82, 5.73, 8.15], [3.82, 9.55, 8.15], [5.58, 7.64, 8.03], [2.06, 7.64, 8.03], [-0.0, 11.46, 8.92], [-3.82, 5.84, 10.68], [3.82, 9.45, 10.68], [5.81, 7.64, 10.56], [1.83, 7.64, 10.56], [0.0, 1.9, 10.57], [-0.0, 5.74, 10.57], [3.82, 11.46, 12.06], [5.8, 7.64, 13.12], [1.84, 7.64, 13.12], [0.0, 9.41, 13.26], [0.0, 13.52, 13.26], [1.74, 11.46, 13.4], [-1.74, 3.82, 13.4], [0.0, 2.08, 15.88], [0.0, 5.56, 15.88], [2.06, 11.46, 16.02], [-2.06, 3.82, 16.02], [-3.82, 5.66, 16.15], [3.82, 9.62, 16.15], [0.0, 7.64, 17.22], [1.96, 11.46, 18.67], [-1.96, 3.82, 18.67], [-3.82, 5.73, 18.7], [3.82, 9.55, 18.7], [-1.96, 7.64, 18.73], [-5.68, 7.64, 18.73], [0.0, 11.46, 20.18], [-3.82, 5.8, 21.25], [3.82, 9.48, 21.25], [5.58, 7.64, 21.38], [2.06, 7.64, 21.38], [0.0, 9.38, 21.52], [0.0, 13.54, 21.52], [-1.74, 7.64, 24.0], [-5.9, 7.64, 24.0], [0.0, 2.06, 24.14], [0.0, 5.58, 24.14], [1.84, 11.46, 24.27], [-1.84, 3.82, 24.27], [3.81, 7.81, 25.35], [-0.01, 9.61, 26.75], [0.04, 13.11, 26.95], [1.94, 11.38, 26.71], [-1.81, 3.74, 26.77], [-3.82, 5.6, 26.91], [3.8, 9.67, 27.12], [-0.83, 7.75, 28.34], [0.98, 12.5, 31.31], [-1.55, 3.16, 29.62], [-3.12, 6.33, 29.31], [3.94, 9.58, 30.34], [6.18, 7.5, 31.64], [0.87, 9.33, 29.84], [3.57, 9.95, 42.63], [0.38, 9.31, 41.49], [4.84, 8.67, 39.51], [1.66, 8.04, 38.41], [3.62, 9.97, 36.41], [0.46, 9.35, 35.34], [4.84, 8.8, 33.47], [1.82, 7.64, 31.53], [-0.25, 6.13, 42.63], [-3.44, 5.49, 41.49], [1.02, 4.85, 39.51], [-2.16, 4.22, 38.41], [-0.29, 6.12, 36.32], [-3.53, 5.43, 35.06], [1.09, 4.71, 33.17], [-2.18, 4.35, 31.96], [6.12, 7.4, 42.63], [2.93, 6.77, 41.49], [-0.25, 13.77, 39.51], [4.21, 5.49, 38.41], [6.07, 7.34, 36.38], [2.88, 6.78, 35.14], [-0.15, 13.7, 33.4], [4.39, 5.55, 32.07], [2.3, 3.58, 42.63], [-0.89, 2.95, 41.49], [-4.07, 9.95, 39.51], [0.39, 1.67, 38.41], [2.35, 3.63, 36.38], [-0.81, 2.99, 35.25], [-4.2, 9.99, 33.16], [0.26, 1.79, 31.17], [1.03, 12.5, 42.63], [-2.16, 11.86, 41.49], [2.3, 11.22, 39.51], [-0.89, 10.59, 38.41], [1.05, 12.53, 36.38], [-2.17, 11.75, 35.19], [2.23, 10.98, 33.03], [-0.93, 10.6, 31.25], [-2.79, 8.68, 42.63], [-5.98, 8.04, 41.49], [-1.52, 7.4, 39.51], [-4.71, 6.76, 38.41], [-2.81, 8.63, 36.36], [-5.96, 8.11, 35.26], [-1.44, 7.51, 33.27], [-4.84, 6.77, 31.81]], "largest_force_eV_per_A": 0.05}, "notes_on_the_results": {"warnings": ["The joined cell has rearranged, moving an atom of S in In₂S₃ by 3.8 Å, and another search could end elsewhere.", "The crystals have begun to react or mix, and the values include that. These atoms have lost at least half of their shortest bonds to their own crystal, and are bonded to the other: 5 S of In₂S₃ (from In to Ho) and 1 In of In₂S₃ (from S to Ho)."]}, "run_times": ["structure search with the learned potential PET-MAD and D3 (168 atoms): 608 s on 16 vCPUs (AMD EPYC).", "r²SCAN+rVV10 potentials and edges of a bulk crystal in our DFT code (40 atoms): 16 s on 16 vCPUs (AMD EPYC).", "HSE06 band edges of a bulk crystal in our DFT code (40 atoms): 16 s on 60 vCPUs (AMD EPYC).", "r²SCAN+rVV10 relaxation of a slab in our DFT code, 3 runs (48 to 168 atoms): 47 to 472 s each on 16 vCPUs (AMD EPYC).", "r²SCAN+rVV10 single point of a slab in our DFT code (168 atoms): 442 s on 60 vCPUs (AMD EPYC).", "r²SCAN+rVV10 single point of a slab in our DFT code, 2 runs (48 to 120 atoms): 131 to 220 s each on 16 vCPUs (AMD EPYC)."]}